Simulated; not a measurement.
{"series": "Adsorption of the compounds MH3 on hydroxylated monoclinic HfO₂(-111), with 2.3 terminal OH and 2.3 bridging OH per nm²", "what_changes": "the central atom M", "about": "These values are gathered from the members' own records, and the series may have further members that aren't given here. A pair of members is compared in the methods that have both. The methods disagree on it if two put it in opposite orders, each by more than any stated margin, and it's otherwise too close to tell if one is within that margin. Signs are counted likewise. A percentage is null where the mean size is within the margin. Agreement between methods doesn't show that they're right.", "quantities": [{"quantity": "adsorption energy, in eV", "methods_and_checks": ["Plane-wave PAW DFT, with one adsorbate in a periodic slab's cell. A learned potential proposed the poses, r²SCAN+rVV10 relaxed the best, and the other functionals took its lowest structure, which they relaxed again on metals and left as it was elsewhere, so another form may be lower in them. Each value is for the lowest structure found in which the adsorbate stays whole, counted from the clean slab and the free adsorbate, and is negative for binding. A member that reacted in every start, or in effect in its lowest structure, is missing. Reactions weren't searched for and no barrier was calculated, so a member with no remark on a lower product may be only metastable too. Members can also differ in their cell, as each one's coverage shows, and unlike surfaces in their slab's thickness and in how fully they're ended."], "members": [{"member": "BH3", "note": "0.8 per nm²; B bonded to the surface's O at 1.50 Å; counted from the monomer, though its vapour can be largely dimers; its class is unchecked against measurements", "r²SCAN+rVV10": -2.06, "rev-vdW-DF2": -1.87, "RPBE-D3": -1.72, "HSE06-D3": -2.11, "ωB97M-V": -1.97}, {"member": "PH3", "note": "0.8 per nm²; P bonded to the surface's Hf at 2.88 Å; its class is unchecked against measurements", "r²SCAN+rVV10": -0.78, "rev-vdW-DF2": -0.67, "RPBE-D3": -0.66, "HSE06-D3": -0.87, "ωB97M-V": -0.8}, {"member": "AsH3", "note": "0.8 per nm²; As bonded to the surface's Hf at 2.99 Å; its class is unchecked against measurements", "r²SCAN+rVV10": -0.68, "rev-vdW-DF2": -0.56, "RPBE-D3": -0.59, "HSE06-D3": -0.81, "ωB97M-V": -0.73}], "agreement": {"margin": 0.05, "all methods": {"on_each_member's_sign": {"agree": 3, "disagree": 0}, "on_each_pair's_order": {"agree": 3, "disagree": 0}}, "rev-vdW-DF2 against r²SCAN+rVV10": {"on_each_member's_sign": {"agree": 3, "disagree": 0}, "on_each_pair's_order": {"agree": 3, "disagree": 0}, "mean_difference": 0.14, "mean_absolute_difference_as_percent_of_the_mean_size": 11.9, "mean_absolute_difference_in_changes_between_members_as_percent_of_their_mean_size": 5.8}, "RPBE-D3 against r²SCAN+rVV10": {"on_each_member's_sign": {"agree": 3, "disagree": 0}, "on_each_pair's_order": {"agree": 3, "disagree": 0}, "mean_difference": 0.183, "mean_absolute_difference_as_percent_of_the_mean_size": 15.6, "mean_absolute_difference_in_changes_between_members_as_percent_of_their_mean_size": 18.1}, "HSE06-D3 against r²SCAN+rVV10": {"on_each_member's_sign": {"agree": 3, "disagree": 0}, "on_each_pair's_order": {"agree": 3, "disagree": 0}, "mean_difference": -0.09, "mean_absolute_difference_as_percent_of_the_mean_size": 7.7, "mean_absolute_difference_in_changes_between_members_as_percent_of_their_mean_size": 5.8}, "ωB97M-V against r²SCAN+rVV10": {"on_each_member's_sign": {"agree": 3, "disagree": 0}, "on_each_pair's_order": {"agree": 3, "disagree": 0}, "mean_difference": 0.00667, "mean_absolute_difference_as_percent_of_the_mean_size": 4.5, "mean_absolute_difference_in_changes_between_members_as_percent_of_their_mean_size": 10.1}}}]}